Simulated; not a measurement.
{"formula": "KGeH", "space_group": "P2_1/m", "property": "phonon spectrum", "method": {"name": "harmonic phonons by finite displacements in r²SCAN+rVV10", "program": "The DFT code for the forces and phonopy 4.13 for the interpolation, with our own scripts for the force constants and sums", "known_error": "In our tests of r²SCAN on insulators without moments, the highest optical frequency at Γ, without any longitudinal shift, was typically 1.3% from the measured one (91 crystals) and the entropy at 298 K 1.2% (62), with nine in ten within about 6 and 4%, but one soft polar mode was 30% too low."}, "notes": ["The force constants are from frozen waves at 8 distinct wavevectors, on a superlattice that is at least 8 Å across.", "The LO–TO splitting is from Born charges and ε∞ found by perturbation theory with r²SCAN.", "The optical frequencies at Γ are without the shift of the longitudinal modes.", "The sums over the modes are given whether or not the crystal survives to each temperature, and leave out anharmonicity and thermal expansion.", "An instability between the calculated wavevectors could be missed, as could a weak one to a uniform strain.", "The Debye temperature is that of a Debye spectrum with the same mean frequency, and can lie far from the usual one, which rests on the sound waves.", "The dispersion's lines are in the reciprocal axes of the conventional cell, and run from Γ up to the wave that doubles the primitive cell. A point with * is interpolated, which is least sure for the lowest branches, and can make a real mode imaginary. At ζ = 0 the longitudinal modes have their shift for that direction. On a superlattice under 10 Å across, a low mode with * can be off by half or more, as one was in our test of HfVGe.", "Wavevectors q are in the reciprocal axes of the conventional cell."], "caution": "Some of these results are doubtful; see the notes after them.", "structure": {"cell": {"a": 5.104, "b": 4.115, "c": 6.782, "beta": 110.92}, "sites": [["K", "2e", 0.1683, 0.25, 0.2984], ["Ge", "2e", 0.4209, 0.25, 0.8744], ["H", "2e", 0.1157, 0.25, 0.8923]], "relaxed_in": "r²SCAN+rVV10", "starting_structure": "a guess, made by putting other elements into another crystal's structure, and relaxing or resizing it with learned potentials"}, "values": {"has_imaginary_modes": false, "highest_frequency_cm-1": 1805, "optical_frequencies_at_gamma_cm-1": [102, 104, 109, 110, 118, 127, 146, 199, 217, 612, 670, 740, 823, 1730, 1759], "highest_longitudinal_frequency_at_gamma_cm-1": 1796, "frequencies_at_zone_boundary_cm-1": {"q = (0, 0, 1/2)": [24, 44, 66, 86, 95, 114, 115, 117, 132, 142, 199, 216, 617, 670, 734, 823, 1729, 1760], "q = (1/2, 0, 0)": [49, 64, 77, 98, 99, 103, 104, 122, 134, 145, 196, 219, 603, 674, 737, 821, 1789, 1798], "q = (1/2, 1/2, 0)": [54, 54, 88, 88, 115, 115, 119, 119, 138, 138, 192, 192, 625, 625, 796, 796, 1775, 1775], "q = (1/2, 0, 1/2)": [56, 64, 68, 80, 100, 102, 117, 126, 140, 146, 196, 216, 601, 674, 735, 821, 1777, 1802], "q = (0, 1/2, 1/2)": [71, 71, 87, 87, 103, 103, 122, 122, 155, 155, 188, 188, 624, 624, 799, 799, 1743, 1743], "q = (1/2, 1/2, 1/2)": [78, 78, 95, 95, 104, 104, 107, 107, 142, 142, 191, 191, 626, 626, 795, 795, 1776, 1776], "q = (0, 1/2, 0)": [80, 80, 89, 89, 104, 104, 126, 126, 137, 137, 193, 193, 624, 624, 798, 798, 1742, 1742]}, "dispersion_cm-1": {"(ζ, 0, 0)": {"ζ = 0": [0, 0, 0, 102, 104, 109, 118, 119, 146, 150, 199, 217, 612, 670, 740, 823, 1759, 1782], "ζ = 1/8*": [16, 24, 29, 101, 101, 108, 113, 125, 140, 152, 199, 217, 612, 671, 739, 823, 1763, 1784], "ζ = 1/4*": [32, 44, 56, 97, 100, 107, 108, 130, 132, 151, 197, 218, 610, 672, 736, 822, 1775, 1789], "ζ = 3/8*": [44, 59, 73, 97, 99, 103, 105, 125, 134, 147, 196, 219, 606, 673, 736, 821, 1785, 1795], "ζ = 1/2": [49, 64, 77, 98, 99, 103, 104, 122, 134, 145, 196, 219, 603, 674, 737, 821, 1789, 1798]}, "(0, ζ, 0)": {"ζ = 0": [0, 0, 0, 102, 104, 110, 117, 118, 127, 146, 199, 217, 612, 674, 740, 823, 1730, 1759], "ζ = 1/8*": [19, 30, 38, 98, 102, 113, 117, 122, 126, 145, 199, 214, 612, 668, 746, 822, 1731, 1756], "ζ = 1/4*": [42, 57, 68, 94, 102, 108, 123, 126, 131, 142, 196, 205, 612, 655, 762, 819, 1734, 1752], "ζ = 3/8*": [66, 77, 81, 94, 99, 109, 123, 127, 135, 138, 193, 197, 615, 639, 780, 811, 1738, 1747], "ζ = 1/2": [80, 80, 89, 89, 104, 104, 126, 126, 137, 137, 193, 193, 624, 624, 798, 798, 1742, 1742]}, "(0, 0, ζ)": {"ζ = 0": [0, 0, 0, 102, 104, 109, 117, 118, 134, 146, 199, 217, 615, 670, 740, 823, 1730, 1759], "ζ = 1/8*": [9, 15, 24, 100, 102, 110, 116, 120, 133, 146, 199, 217, 615, 670, 739, 823, 1730, 1759], "ζ = 1/4*": [16, 29, 45, 96, 98, 112, 115, 121, 132, 145, 199, 216, 616, 670, 737, 823, 1730, 1759], "ζ = 3/8*": [22, 39, 60, 89, 96, 113, 115, 119, 132, 143, 199, 216, 616, 670, 735, 823, 1729, 1760], "ζ = 1/2": [24, 44, 66, 86, 95, 114, 115, 117, 132, 142, 199, 216, 617, 670, 734, 823, 1729, 1760]}}, "density_of_states": {"bin_width_cm-1": 100, "percent_of_modes": [23, 40, 3, 0, 0, 0, 11, 6, 5, 0, 0, 0, 0, 0, 0, 0, 0, 11, 0]}, "mean_frequency_cm-1": 432, "mean_frequency_by_element_cm-1": {"K": 112, "Ge": 134, "H": 1049}, "debye_temperature_of_the_mean_frequency_K": 828, "widest_gap_cm-1": 906, "branch_groups": [{"branches": 10, "range_cm-1": [0, 156], "kinetic_energy_percent": {"K": 59, "Ge": 40}}, {"branches": 2, "range_cm-1": [188, 219], "kinetic_energy_percent": {"Ge": 96}}, {"branches": 2, "range_cm-1": [601, 674], "kinetic_energy_percent": {"H": 99}}, {"branches": 2, "range_cm-1": [734, 823], "kinetic_energy_percent": {"H": 99}}, {"branches": 2, "range_cm-1": [1729, 1805], "kinetic_energy_percent": {"H": 99}}], "zero_point_energy_meV_per_atom": 80.3, "vibrational_free_energy_meV_per_atom": {"50 K": 80, "100 K": 76, "200 K": 58, "298 K": 32, "600 K": -82, "1000 K": -285}, "vibrational_entropy_J_per_K_mol_atoms": {"50 K": 4.2, "100 K": 11.5, "200 K": 21.7, "298 K": 28.7, "600 K": 42.8, "1000 K": 54.3}, "isochoric_heat_capacity_J_per_K_mol_atoms": {"50 K": 7.6, "100 K": 13.0, "200 K": 16.5, "298 K": 18.5, "600 K": 21.6, "1000 K": 23.3}, "isochoric_specific_heat_at_298_K_J_per_g_K": 0.491, "mean_on_site_force_constant_N_per_m": {"K": 33, "Ge": 144, "H": 81}, "rms_displacement_along_one_axis_at_298_K_Å": {"K": 0.154, "Ge": 0.129, "H": 0.193}, "rms_displacement_along_one_axis_at_0_K_Å": {"K": 0.066, "Ge": 0.05, "H": 0.146}, "rms_displacement_by_axis_at_298_K_Å": {"K": {"a": 0.161, "b": 0.15, "c": 0.15}, "Ge": {"a": 0.135, "b": 0.124, "c": 0.128}, "H": {"a": 0.16, "b": 0.2, "c": 0.217}}}, "ground_state": {"method": "r²SCAN+rVV10", "program": "dft", "energy_above_hull_meV_per_atom": 0, "magnetic_order": "none"}, "notes_on_the_results": {"notes": ["The zone's boundary is listed only where a wave doubles the cell. The softest mode there has 69% of its kinetic energy on Ge and 30% on K, and moves the atoms mostly along b.", "The displacements are rough, since they rest on long waves that slide layers, chains or molecules past one another.", "The remaining notes are on the crystal's structure and ground state.", "At its size, the gap in r²SCAN+rVV10 is typically 20 to 40% too narrow, by our tests, and can be under half the real one."]}, "run_times": {"this_property": ["r²SCAN+rVV10 single point (6 atoms, 480 k-points): 26 s on 4 vCPUs (Intel Xeon).", "r²SCAN+rVV10 single point, 50 runs: from 7 s (6 atoms, 480 k-points) to 52 s (12 atoms, 240 k-points) on 16 vCPUs, summing to 19 min.", "r²SCAN DFPT permittivity and Born charges with their ground state (6 atoms, 160 k-points, 480-point k-mesh for the density and further k-points of its own for the field's response): 1.7 min on 16 vCPUs (Intel Xeon).", "phonopy, phonon spectrum and thermal properties from given force constants (6 atoms): 2 s on 4 vCPUs (Intel Xeon).", "phonopy, phonon density of states from given force constants (6 atoms): 1 s on 4 vCPUs (Intel Xeon).", "phonopy, phonon dispersion from given force constants (6 atoms): 1 s on 4 vCPUs (Intel Xeon).", "Together these used 5.7 vCPU-hours."]}}